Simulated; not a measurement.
{"material": "F-43m ScPtSb(100) on P4mm BaTiO₃(100)", "family": "junctions of semiconductors and insulators", "design": {"substrate": "BaTiO3", "film": "ScPtSb", "fit": 1}, "method": "One abrupt interface between two stoichiometric slabs in vacuum, at 0 K, with the film strained to the substrate. Indices are on the axes of each space group's standard setting. Each crystal was relaxed beforehand in r²SCAN+rVV10 in VASP. The learned potential PET-MAD ranked its faces and endings, and with D3 chose the arrangement, and but for magnetic metals and some other magnets set the film's thinning and inner displacements and each slab's far face, which DFT holds as they are. r²SCAN+rVV10 in our DFT code (PAW, 480 eV, dipole correction) relaxed up to 6 Å on each side of the interface, and the same atoms of each slab alone, for up to three pairs of endings. The values are those of the pair with the highest work of separation less the cost of its two cuts, which is the potential's less what the bare slabs gain in DFT. Band edges are those of the unstrained bulk crystals in HSE06, plus any spin–orbit shift from r²SCAN in VASP, lined up by the atoms' potentials in each slab's middle, and followed to the interface along any field there.", "check_against_measurements": {"summary": "The valence offsets were compared with published measurements on 103 pairs, whatever face was measured, and the conduction offsets on 40, many of them derived from measured gaps. They were 0.91 and 0.93 eV off (root mean square). Half of the valence offsets were within 0.38 eV, but 19 missed by over 1 eV, and the worst by 3.9 eV. Sorted afterwards, those with a face that is said to be made neutral by a partly filled plane, or with a warning of a field, did no better than predicting no change, and those with a gap of over 6 eV were about 1.2 eV off. The work and the dipole are unchecked. About a fifth of the library was added after this comparison: most of its magnets, ordered alloys and semimetals, every crystal of over 24 atoms, and those with Pr, Nd or a noble gas.", "properties": {"valence offset": {"bar": "missed, with a mean error in a change of 0.92 eV, against a bar of 0.35 and 1.76 for predicting no change", "least_change_taken_as_resolved": "0.95 eV"}, "conduction offset": {"bar": "missed, with a mean error in a change of 0.70 eV, against a bar of 0.35 and 1.42 for predicting no change", "least_change_taken_as_resolved": "0.95 eV"}}}, "known_limit": "Our DFT code often warns that a k-mesh, which is shifted off Γ, lacks the crystal's symmetry. For 107 bulk crystals with that warning, the HSE06 gaps were within 0.1 eV of VASP's. Its effect on the slabs is untested.", "warnings": ["Nothing tests how far the two crystals would react in time, or whether this interface could be grown. Other faces, endings or oxygen contents can give very different values."], "caution": "Some of these results are doubtful; see the notes after them.", "substrate": {"formula": "BaTiO3", "space_group": "P4mm", "lattice_lengths_A": [3.976, 3.976, 4.038], "face": "(100)", "cells_in_the_ending": 1, "outer_planes_before_relaxing": "TiO₂, BaO at 2.0 Å", "on_the_relaxed_bare_face": "each element's outermost atom lies at a depth of 0.0 Å for O, 0.1 Å for Ti and 1.9 Å for Ba", "hse06_gap_eV": 3.28, "r2scan_rvv10_gap_without_spin_orbit_coupling_eV": 2.21, "spin_orbit_coupling_included": true, "bare_ionisation_energy_eV": 7.46, "bare_electron_affinity_eV": 4.17}, "film": {"formula": "ScPtSb", "space_group": "F-43m", "lattice_lengths_A": [6.338, 6.338, 6.338], "face": "(100)", "cells_in_the_ending": 2, "outer_planes_before_relaxing": "Pt, Sc₂Sb₂ at 1.6 Å", "on_the_relaxed_bare_face": "each element's outermost atom lies at a depth of 0.0 Å for Pt, 1.0 Å for Sb and 1.2 Å for Sc", "note": "The lattice lengths are the unstrained crystal's, and the bare levels the strained film's.", "hse06_gap_eV": 0.78, "r2scan_rvv10_gap_without_spin_orbit_coupling_eV": 0.75, "spin_orbit_coupling_included": true, "bare_ionisation_energy_eV": 3.98, "bare_electron_affinity_eV": 3.2}, "fit": "4 cells of ScPtSb(100) on 5 of BaTiO₃(100), with [01-1] along [02-1], in 80.3 Å² and 209 atoms; the film is strained by +0.7% and −0.8% in the plane and +0.2% along its normal", "values": {"valence_offset_eV": 3.51, "conduction_offset_eV": 1.0, "work_of_separation_J_per_m2": 1.44, "shortest_distance_across_A": 2.05, "interface_dipole_eV": 0.03, "alignment": "a broken gap (type III), with the lower conduction edge in BaTiO₃ and the higher valence edge in ScPtSb"}, "standard_errors": {"valence_offset_eV": 0.2, "conduction_offset_eV": 0.2, "interface_dipole_eV": 0.2}, "definitions": {"valence_offset_eV": "The film's valence edge less the substrate's.", "conduction_offset_eV": "The film's conduction edge less the substrate's.", "work_of_separation_J_per_m2": "The energy to part the interface into two relaxed slabs, with the film still strained.", "shortest_distance_across_A": "The shortest distance between an atom of the substrate and one of the film.", "interface_dipole_eV": "How far joining raises the film's levels against the substrate's, from where a common vacuum level puts them.", "standard_errors": "Rough allowances for tied endings, a field in a slab, charge in r²SCAN's bands or a semimetal's gap on the k-mesh. They aren't statistical, and leave out the method's own error."}, "search": ["the learned potential PET-MAD, with D3's dispersion, relaxed 32 placings of 2 pairs of endings, and has a work of separation of 1.59 J/m² for this one", "BaTiO₃ ends, before relaxing and in one cell of its face, in TiO₂, BaO at 2.0 Å", "ScPtSb(100) is made neutral by a partly filled outer plane, and ends, before relaxing and in 2 cells of its face, in Pt, Sc₂Sb₂ at 1.6 Å"], "other_endings": ["in the same DFT with BaTiO₃ ending in BaO, TiO₂ at 2.0 Å, which ranks 0.80 J/m² behind: valence offset +1.69 eV, conduction offset −0.82 eV, dipole +1.84 eV and work of separation 0.64 J/m², with a bare ionisation energy of 3.83 eV for BaTiO₃ and Pt–O nearest across (its joined cell's furthest atom, of Pt, moved 0.81 Å)"], "bonding": "shortest distance across 2.05 Å (Sc–O, the film's atom first); contacts within 1.17 times their covalent radii and 0.7 Å of both atoms' shortest: Sc–O 8.7 per nm² at 2.05–2.17 Å, Pt–Ti 2.5 per nm² at 2.68–3.32 Å, Sb–Ti 3.7 per nm² at 2.97–3.50 Å", "structure": {"cell_A": [[-7.952, 4.038, 0.0], [-3.976, -8.076, 0.0], [0.0, 0.0, 53.76]], "symbols": "Ba O Ti O O Ba O Ti O O Ba O Ti O O Ba O Ti O O Ba O Ti O O Ba O Ti O O Ba O Ti O O Ba O Ti O O Ba O Ti O O Ba O Ti O O Ba O Ti O O Ba O Ti O O Ba O Ti O O Ba O Ti O O Ba O Ti O O Ba O Ti O O Ba O Ti O O Ba O Ti O O Ba O Ti O O Ba O Ti O O Ba O Ti O O Ba O Ti O O Ba O Ti O O Ba O Ti O O Ba O Ti O O Pt Sc Sb Sc Sb Pt Pt Sc Sb Sc Sb Pt Pt Sc Sb Sc Sb Pt Pt Sc Sb Sc Sb Pt Pt Sc Sb Sc Sb Pt Pt Sc Sb Sc Sb Pt Pt Sc Sb Sc Sb Pt Pt Sc Sb Sc Sb Pt Pt Sc Sb Sc Sb Pt Pt Sc Sb Sc Sb Pt Pt Sc Sb Sc Sb Pt Pt Sc Sb Sc Sb Pt Pt Sc Sb Sc Sb Pt Pt Sc Sb Sc Sb Pt", "substrate_atoms": 125, "positions_from_the_learned_potential_A": [[-7.94, -4.02, 6.57], [-5.97, -2.07, 6.52], [-5.95, -1.96, 8.41], [-5.97, -0.07, 8.42], [-7.96, -2.06, 8.43], [-7.95, -4.02, 10.47], [-5.97, -2.07, 10.46], [-5.96, -1.95, 12.43], [-5.96, -0.08, 12.43], [-7.95, -2.06, 12.43], [-7.95, -4.03, 14.42], [-5.96, -2.06, 14.42], [-5.96, -1.95, 16.41], [-5.96, -0.08, 16.41], [-7.95, -2.06, 16.41], [-7.95, -4.03, 18.4], [-5.96, -2.06, 18.4], [-5.99, -1.99, 20.28], [-5.97, -0.09, 20.4], [-7.92, -2.09, 20.41], [-7.98, -4.08, 22.41], [-5.98, -2.04, 22.5], [-6.08, -2.01, 24.33], [-5.73, -0.05, 24.33], [-7.9, -1.71, 24.79], [-7.94, 0.02, 6.57], [-5.97, 1.97, 6.52], [-5.95, 2.07, 8.41], [-9.94, -4.11, 8.42], [-7.96, 1.98, 8.43], [-7.95, 0.01, 10.47], [-5.97, 1.97, 10.46], [-5.96, 2.09, 12.43], [-9.94, -4.12, 12.43], [-7.95, 1.97, 12.43], [-7.95, 0.01, 14.42], [-5.96, 1.97, 14.42], [-5.96, 2.09, 16.41], [-9.94, -4.12, 16.41], [-7.95, 1.97, 16.41], [-7.95, 0.01, 18.4], [-5.96, 1.97, 18.4], [-5.98, 2.08, 20.3], [-9.95, -4.11, 20.4], [-7.94, 1.96, 20.42], [-7.96, -0.05, 22.31], [-5.91, 2.03, 22.42], [-5.96, 1.91, 24.27], [-9.89, -4.36, 24.84], [-7.91, 1.89, 24.19], [-3.97, -4.02, 6.57], [-2.0, -2.07, 6.52], [-1.97, -1.96, 8.41], [-1.99, -0.07, 8.42], [-3.98, -2.06, 8.43], [-3.97, -4.02, 10.47], [-1.99, -2.07, 10.46], [-1.99, -1.95, 12.43], [-1.99, -0.08, 12.43], [-3.98, -2.06, 12.43], [-3.98, -4.03, 14.42], [-1.99, -2.06, 14.42], [-1.99, -1.95, 16.41], [-1.99, -0.08, 16.41], [-3.98, -2.06, 16.41], [-3.98, -4.03, 18.4], [-1.99, -2.06, 18.4], [-1.99, -1.98, 20.34], [-1.96, -0.11, 20.39], [-3.98, -2.07, 20.39], [-4.0, -4.01, 22.34], [-2.05, -2.12, 22.42], [-1.73, -2.08, 24.35], [-2.13, -0.23, 24.32], [-4.28, -2.07, 25.12], [-3.97, 0.02, 6.57], [-5.97, -6.11, 6.52], [-5.95, -6.0, 8.41], [-5.97, -4.11, 8.42], [-3.98, 1.98, 8.43], [-3.97, 0.01, 10.47], [-5.97, -6.1, 10.46], [-5.96, -5.99, 12.43], [-5.96, -4.12, 12.43], [-3.98, 1.97, 12.43], [-3.98, 0.01, 14.42], [-5.96, -6.1, 14.42], [-5.96, -5.99, 16.41], [-5.96, -4.12, 16.41], [-3.98, 1.97, 16.41], [-3.98, 0.01, 18.4], [-5.96, -6.1, 18.4], [-5.98, -5.97, 20.41], [-5.96, -4.08, 20.4], [-3.99, 1.99, 20.38], [-3.93, 0.01, 22.2], [-5.97, -6.09, 22.3], [-5.92, -5.83, 24.53], [-6.02, -4.04, 24.29], [-3.88, 1.84, 24.4], [-3.97, -8.06, 6.57], [-9.95, -2.07, 6.52], [-9.92, -1.96, 8.41], [-9.94, -0.07, 8.42], [-3.98, -6.1, 8.43], [-3.97, -8.06, 10.47], [-9.94, -2.07, 10.46], [-9.94, -1.95, 12.43], [-9.94, -0.08, 12.43], [-3.98, -6.1, 12.43], [-3.98, -8.06, 14.42], [-9.94, -2.06, 14.42], [-9.94, -1.95, 16.41], [-9.94, -0.08, 16.41], [-3.98, -6.1, 16.41], [-3.98, -8.06, 18.4], [-9.94, -2.06, 18.4], [-9.97, -1.99, 20.31], [-9.92, -0.11, 20.4], [-3.93, -6.08, 20.42], [-4.01, -8.05, 22.4], [-9.84, -2.1, 22.52], [-10.13, -1.8, 24.37], [-2.1, -4.02, 24.41], [-4.0, -6.07, 24.22], [-6.06, -1.71, 47.24], [-8.08, -0.67, 46.05], [-1.16, -1.86, 46.25], [-4.04, -2.73, 46.05], [-3.0, -5.59, 46.25], [-3.08, -0.69, 44.54], [-5.06, -4.73, 44.54], [-3.07, -5.74, 42.97], [-4.07, -2.71, 42.96], [-7.05, -3.72, 42.97], [-6.05, -6.75, 42.96], [-6.06, -1.7, 41.39], [-2.08, -3.72, 41.39], [-8.05, -0.69, 39.8], [-7.05, -3.72, 39.81], [-4.07, -2.71, 39.8], [-3.08, -5.74, 39.81], [-3.08, -0.69, 38.21], [-5.06, -4.73, 38.21], [-5.06, 0.32, 36.62], [-4.07, -2.71, 36.63], [-7.05, -3.72, 36.62], [-6.06, -6.75, 36.63], [-6.06, -1.7, 35.04], [-2.08, -3.72, 35.04], [-8.05, -0.69, 33.45], [-7.05, -3.72, 33.46], [-4.07, -2.71, 33.45], [-3.08, -5.74, 33.46], [-3.08, -0.69, 31.86], [-5.06, -4.73, 31.86], [-5.07, 0.28, 30.36], [-4.07, -2.72, 30.27], [-7.04, -3.71, 30.32], [-6.05, -6.74, 30.3], [-6.09, -1.75, 28.72], [-2.11, -3.69, 28.62], [-3.86, 0.02, 25.39], [-7.08, -3.79, 27.23], [-4.25, -2.93, 26.99], [-3.08, -5.74, 27.16], [-5.76, -6.09, 27.06], [-4.07, -7.76, 47.24], [-6.09, -6.73, 46.05], [-7.13, -3.88, 46.25], [-10.0, -4.75, 46.05], [-4.99, 0.47, 46.25], [-9.04, -2.71, 44.54], [-7.05, 1.32, 44.54], [-5.06, 0.32, 42.97], [-10.04, -4.73, 42.96], [-1.09, -1.71, 42.97], [-8.04, -0.69, 42.96], [-4.07, -7.76, 41.39], [-8.05, -5.74, 41.39], [-6.06, -6.75, 39.8], [-1.09, -1.7, 39.81], [-10.04, -4.73, 39.8], [-5.07, 0.32, 39.81], [-9.04, -2.71, 38.21], [-7.05, 1.33, 38.21], [-3.08, -5.74, 36.62], [-10.04, -4.73, 36.63], [-1.09, -1.7, 36.62], [-8.05, -0.69, 36.63], [-4.07, -7.76, 35.04], [-8.05, -5.74, 35.04], [-6.06, -6.75, 33.45], [-1.09, -1.7, 33.46], [-10.04, -4.73, 33.45], [-5.07, 0.32, 33.46], [-9.04, -2.71, 31.86], [-7.05, 1.33, 31.86], [-3.07, -5.7, 30.26], [-10.04, -4.71, 30.3], [-1.08, -1.73, 30.23], [-8.08, -0.69, 30.26], [-4.01, -7.75, 28.74], [-8.06, -5.71, 28.83], [-8.11, -0.96, 26.78], [-2.06, -0.91, 27.45], [-9.95, -4.44, 26.86], [-5.59, 0.61, 27.49], [-7.92, 1.69, 27.16]], "relaxed_positions_A": [[-7.94, -4.02, 6.57], [-5.97, -2.07, 6.52], [-5.95, -1.96, 8.41], [-5.97, -0.07, 8.42], [-7.96, -2.06, 8.43], [-7.95, -4.02, 10.47], [-5.97, -2.07, 10.46], [-5.96, -1.95, 12.43], [-5.96, -0.08, 12.43], [-7.95, -2.06, 12.43], [-7.95, -4.03, 14.42], [-5.96, -2.06, 14.42], [-5.96, -1.95, 16.41], [-5.96, -0.08, 16.41], [-7.95, -2.06, 16.41], [-7.95, -4.03, 18.4], [-5.96, -2.06, 18.4], [-5.99, -1.99, 20.3], [-5.97, -0.08, 20.4], [-7.92, -2.09, 20.4], [-7.98, -4.08, 22.4], [-6.0, -2.04, 22.51], [-6.1, -2.02, 24.34], [-5.74, -0.06, 24.36], [-7.94, -1.71, 24.78], [-7.94, 0.02, 6.57], [-5.97, 1.97, 6.52], [-5.95, 2.07, 8.41], [-9.94, -4.11, 8.42], [-7.96, 1.98, 8.43], [-7.95, 0.01, 10.47], [-5.97, 1.97, 10.46], [-5.96, 2.09, 12.43], [-9.94, -4.12, 12.43], [-7.95, 1.97, 12.43], [-7.95, 0.01, 14.42], [-5.96, 1.97, 14.42], [-5.96, 2.09, 16.41], [-9.94, -4.12, 16.41], [-7.95, 1.97, 16.41], [-7.95, 0.01, 18.4], [-5.96, 1.97, 18.4], [-5.99, 2.08, 20.32], [-9.95, -4.11, 20.4], [-7.94, 1.96, 20.43], [-7.95, -0.04, 22.32], [-5.89, 2.02, 22.43], [-5.95, 1.93, 24.28], [-9.9, -4.34, 24.82], [-7.91, 1.91, 24.15], [-3.97, -4.02, 6.57], [-2.0, -2.07, 6.52], [-1.97, -1.96, 8.41], [-1.99, -0.07, 8.42], [-3.98, -2.06, 8.43], [-3.97, -4.02, 10.47], [-1.99, -2.07, 10.46], [-1.99, -1.95, 12.43], [-1.99, -0.08, 12.43], [-3.98, -2.06, 12.43], [-3.98, -4.03, 14.42], [-1.99, -2.06, 14.42], [-1.99, -1.95, 16.41], [-1.99, -0.08, 16.41], [-3.98, -2.06, 16.41], [-3.98, -4.03, 18.4], [-1.99, -2.06, 18.4], [-1.99, -1.98, 20.35], [-1.97, -0.1, 20.39], [-3.98, -2.07, 20.39], [-4.01, -4.01, 22.35], [-2.08, -2.1, 22.43], [-1.72, -2.05, 24.33], [-2.12, -0.2, 24.34], [-4.28, -2.08, 25.1], [-3.97, 0.02, 6.57], [-5.97, -6.11, 6.52], [-5.95, -6.0, 8.41], [-5.97, -4.11, 8.42], [-3.98, 1.98, 8.43], [-3.97, 0.01, 10.47], [-5.97, -6.1, 10.46], [-5.96, -5.99, 12.43], [-5.96, -4.12, 12.43], [-3.98, 1.97, 12.43], [-3.98, 0.01, 14.42], [-5.96, -6.1, 14.42], [-5.96, -5.99, 16.41], [-5.96, -4.12, 16.41], [-3.98, 1.97, 16.41], [-3.98, 0.01, 18.4], [-5.96, -6.1, 18.4], [-5.98, -5.98, 20.41], [-5.97, -4.09, 20.4], [-3.97, 1.99, 20.38], [-3.94, 0.01, 22.21], [-5.98, -6.09, 22.36], [-5.91, -5.86, 24.45], [-6.02, -4.05, 24.29], [-3.9, 1.82, 24.42], [-3.97, -8.06, 6.57], [-9.95, -2.07, 6.52], [-9.92, -1.96, 8.41], [-9.94, -0.07, 8.42], [-3.98, -6.1, 8.43], [-3.97, -8.06, 10.47], [-9.94, -2.07, 10.46], [-9.94, -1.95, 12.43], [-9.94, -0.08, 12.43], [-3.98, -6.1, 12.43], [-3.98, -8.06, 14.42], [-9.94, -2.06, 14.42], [-9.94, -1.95, 16.41], [-9.94, -0.08, 16.41], [-3.98, -6.1, 16.41], [-3.98, -8.06, 18.4], [-9.94, -2.06, 18.4], [-9.96, -1.98, 20.33], [-9.93, -0.1, 20.41], [-3.93, -6.09, 20.43], [-3.99, -8.04, 22.4], [-9.84, -2.1, 22.51], [-10.09, -1.8, 24.35], [-2.08, -4.02, 24.41], [-3.98, -6.08, 24.23], [-6.05, -1.71, 47.27], [-8.07, -0.67, 46.08], [-1.15, -1.86, 46.28], [-4.03, -2.73, 46.08], [-2.99, -5.59, 46.28], [-3.06, -0.69, 44.56], [-5.05, -4.73, 44.56], [-3.06, -5.74, 43.0], [-4.06, -2.71, 42.99], [-7.04, -3.72, 43.0], [-6.04, -6.75, 42.99], [-6.05, -1.7, 41.41], [-2.07, -3.72, 41.41], [-8.03, -0.69, 39.83], [-7.04, -3.72, 39.83], [-4.06, -2.71, 39.83], [-3.06, -5.74, 39.83], [-3.06, -0.69, 38.24], [-5.05, -4.73, 38.24], [-5.05, 0.32, 36.65], [-4.06, -2.71, 36.66], [-7.04, -3.72, 36.65], [-6.05, -6.75, 36.66], [-6.05, -1.7, 35.06], [-2.07, -3.72, 35.06], [-8.03, -0.69, 33.48], [-7.04, -3.72, 33.49], [-4.06, -2.71, 33.48], [-3.06, -5.74, 33.49], [-3.06, -0.69, 31.89], [-5.05, -4.73, 31.89], [-5.06, 0.27, 30.36], [-4.07, -2.71, 30.29], [-7.03, -3.71, 30.33], [-6.06, -6.73, 30.35], [-6.09, -1.77, 28.69], [-2.1, -3.72, 28.7], [-3.87, -0.0, 25.4], [-7.15, -3.79, 27.22], [-4.25, -2.99, 26.96], [-3.07, -5.73, 27.17], [-5.73, -6.0, 27.12], [-4.06, -7.76, 47.27], [-6.08, -6.73, 46.08], [-7.12, -3.88, 46.28], [-9.99, -4.75, 46.08], [-4.98, 0.47, 46.28], [-9.03, -2.71, 44.56], [-7.04, 1.32, 44.56], [-5.05, 0.32, 43.0], [-10.02, -4.73, 42.99], [-1.08, -1.71, 43.0], [-8.03, -0.69, 42.99], [-4.06, -7.76, 41.41], [-8.03, -5.74, 41.41], [-6.05, -6.75, 39.83], [-1.08, -1.7, 39.83], [-10.02, -4.73, 39.83], [-5.05, 0.32, 39.83], [-9.03, -2.71, 38.24], [-7.04, 1.33, 38.24], [-3.06, -5.74, 36.65], [-10.02, -4.73, 36.66], [-1.08, -1.7, 36.65], [-8.04, -0.69, 36.66], [-4.06, -7.76, 35.06], [-8.03, -5.74, 35.06], [-6.05, -6.75, 33.48], [-1.08, -1.7, 33.49], [-10.02, -4.73, 33.48], [-5.05, 0.32, 33.49], [-9.03, -2.71, 31.89], [-7.04, 1.33, 31.89], [-3.05, -5.71, 30.29], [-10.04, -4.72, 30.31], [-1.07, -1.72, 30.25], [-8.06, -0.69, 30.27], [-4.04, -7.72, 28.78], [-8.04, -5.71, 28.84], [-8.12, -0.94, 26.8], [-2.08, -1.0, 27.45], [-9.98, -4.44, 26.87], [-5.59, 0.62, 27.51], [-7.91, 1.7, 27.13]], "largest_force_eV_per_A": 0.079}, "notes_on_the_results": {"warnings": ["The slab of BaTiO₃ carries a field, by which its levels are put 0.25 eV lower at the interface than in its middle. The values are less sure for that.", "ScPtSb's bare levels, and so the dipole, are those of its partly filled plane, and may be far from a real surface's. So may the line-up, where the crystals hardly bond.", "In r²SCAN's narrower gaps the two crystals' bands overlap, so charge that passes between them may make the offsets too small.", "The joined cell has rearranged, moving an atom of Sc in ScPtSb by 2.8 Å, and another search could end elsewhere.", "The crystals have begun to react or mix, and the values include that. These atoms have lost at least half of their shortest bonds to their own crystal, and are bonded to the other: 1 O of BaTiO₃ (from Ti to Sc) and 1 Sc of ScPtSb (from Pt to O)."]}, "run_times": ["structure search with the learned potential PET-MAD and D3 (209 atoms): 647 s on 16 vCPUs (AMD EPYC).", "r²SCAN+rVV10 potentials and edges of a bulk crystal in our DFT code, 2 runs (3 to 5 atoms): 5 to 7 s each on 16 vCPUs (AMD EPYC, Intel Xeon).", "HSE06 band edges of a bulk crystal in our DFT code, 2 runs (3 to 5 atoms): 10 to 14 s each on 16 vCPUs (AMD EPYC, Intel Xeon).", "r²SCAN+rVV10 relaxation of a slab in our DFT code, 5 runs (84 to 209 atoms): 133 to 1,134 s each on 16 vCPUs (AMD EPYC, Intel Xeon).", "r²SCAN+rVV10 single point of a slab in our DFT code, 2 runs (209 atoms): 258 to 641 s each on 60 vCPUs (Intel Xeon).", "r²SCAN+rVV10 single point of a slab in our DFT code, 3 runs (84 to 125 atoms): 161 to 274 s each on 16 vCPUs (AMD EPYC, Intel Xeon)."]}